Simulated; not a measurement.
{"reaction": "Al(C2H5)3 + Cl → Al(C2H4)(C2H5)2 + HCl", "what": "Abstraction in the gas: Cl takes H from C.", "about": "One reaction of two uncharged molecules in the gas. The first is a precursor for atomic layer or chemical vapour deposition, a fragment of one or the product of its earlier exchanges, and the other a co-reactant, etchant, by-product or radical that it may meet. Such reactions run where doses overlap, and are only analogues of those on a surface. The reaction was listed by rule, so the same pair may react faster in another way, and its molecules may never have been made. Each is taken as a monomer, though some, such as BH3 and many of Al's, dimerise. Formulas show which atoms are joined, and no multiple bonds.", "method": {"program": "PySCF 2.15.1, in Gaussian basis sets with density fitting. Elements beyond Kr have scalar-relativistic core potentials, and lighter ones no relativity.", "search": "The learned potential OrbMol-v2 searched each molecule's shapes, conformers and spins. It sought the path from random guesses with the bonds half made, and by drawing the free molecules together, and followed each saddle down on both sides. Isomers of one complex are taken to interconvert freely.", "structures": "The lowest few forms of each molecule and the lowest path's saddles were relaxed in ωB97X-D3(BJ), in def2-TZVP with def2-SVP on C and H. So were that path's intermediates, and the reactants' complex and the deepest one where the potential binds them by over 34 kJ/mol, in one whole spin. That functional also gave the harmonic vibrations (by finite differences), the dipoles, the Mayer bond orders and the Hirshfeld charges, whose free atoms are spherical, spin-restricted Hartree–Fock ones.", "energies": "Single points on those structures in def2-TZVPD, with no counterpoise correction. ωB97M-V is the main method, and each molecule has the spin that is lowest in it. Open shells are unrestricted, and so is a singlet saddle, pair's complex or molecule with a partly filled d shell, where ωB97X-D3(BJ) finds that lower. Those states were tested for stability only in that functional, from which the others start. The d⁰ molecules of Cr, Ru and Os were tested too, unless a doubt says otherwise, but are taken as open shells only where all four functionals prefer that by 8 kJ/mol or more, since exact exchange favours it. Other singlet molecules are restricted and untested. r²SCAN has no exact exchange, and usually puts barriers too low. Spin–orbit coupling is left out, but for the levels of free O, OH and halogen atoms, which are from separate first-order PBE0 runs in our DFT code.", "CCSD(T)": "On restricted Hartree–Fock orbitals with a frozen core, in def2-TZVPP, plus MP2's change on going to def2-QZVPP. It isn't extrapolated to a complete basis. Transition metals' outer s and p shells, and the d shells of Ga to Br and In to I, are correlated in these valence bases with no counterpoise correction, which overbinds their saddles and complexes (by up to 26 kJ/mol, or 39%, in a few tests in MP2).", "thermal_terms": "Ideal gases at 1 bar, of rigid rotors with unscaled harmonic vibrations, each in one conformer. The entropy of modes under about 100 cm⁻¹ is damped by Grimme's formula. All the methods share these terms.", "rates": "Transition-state theory from the free reactants over each saddle, with Eckart's tunnelling. That is in series with their meeting, as hard spheres 5 Å across, and with the products' parting, by detailed balance with such a meeting (or for a single product, with its falling apart at kT/h). They're forward rates, in the limit of high pressure, with any complex in a steady state. An error of 10 kJ/mol changes one eightfold at 300 °C. The shared entropies' error can be tenfold too, and isn't in the spread."}, "known_errors": ["Against measurements on small molecules, ωB97M-V missed three of our five marks. Its reaction enthalpies are off by 7 kJ/mol on average (8%) in 27 cases with no transition metal, which passed, and by 20 (24%) in 14 with one, which missed. Its 16 rates of abstraction are off threefold on average, which passed. Its 12 other rates are off twentyfold, and their changes between like cases by 106%, which missed. The worst are its only two of transition metals: Ti(NMe2)4 with NH3 is ten million times too slow, for no known reason, and Fe(CO)4 with H2, which changes spin, 20,000 times too fast. Its 20 activation energies are off by 7 kJ/mol (42%), which missed. In that order CCSD(T), which lacks that Ti case, is off by 6%, 16%, elevenfold, eightfold and 21%. Four more cases have no calculated rate. Nearly all the rates are of silanes and germanes, and none is of Mo, W, Ru, Rh or Ir, nor of an exchange between centres, a silylation, an addition to an oxo or a transfer of O.", "In 47 random cases with a rate, most of them small, a separate search from other random starts gave one over ten times higher in 1 (2%), by 300,000 times, and over ten times lower in 2.", "DFT refines only the potential's lowest saddle for a stage, unless that fails. "], "molecules": {"Al(C2H5)3": {"spin": "singlet", "reacting_bonds": ["C–H 1.10 Å, order 0.96"], "charges_e": ["Al +0.57", "C -0.12"], "dipole_D": 0.0, "symmetry_number": 3}, "Cl": {"spin": "doublet", "dipole_D": 0.0, "symmetry_number": 1}, "Al(C2H4)(C2H5)2": {"spin": "doublet", "charges_e": ["Al +0.48"], "dipole_D": 0.46, "symmetry_number": 2}, "HCl": {"spin": "singlet", "reacting_bonds": ["Cl–H 1.28 Å, order 0.99"], "charges_e": ["Cl -0.13"], "dipole_D": 1.26, "symmetry_number": 1}}, "reaction_enthalpy_at_298_K_kJ_mol": {"ωB97M-V": -71.5, "PW6B95-D3(BJ)": -80.6, "PBE0-D3(BJ)": -78.9, "r²SCAN-D4": -88.2, "CCSD(T)": -65.4, "range": "22.8 kJ/mol, 30% of their mean size", "signs": "agree"}, "of_which_zero_point_kJ_mol": -14.0, "reaction_entropy_at_298_K_J_mol_K": 16.6, "ωB97M-V_reaction_free_energy_at_1_bar_kJ_mol": {"100 °C": -78.3, "200 °C": -81.0, "300 °C": -84.0, "400 °C": -87.0}, "paths": [{"whole_spin": "doublet", "tries": 88, "path": "The lowest found. A lower one may exist.", "stages": [{"no_barrier": "On the potential the free reactants can fall together into the products' complex with no barrier. ωB97X-D3(BJ) single points at 20 places on that approach, from +2 to -60 kJ/mol over those molecules in their lowest spins, show none over 4 kJ/mol, though one between two of them wouldn't show, and that functional and basis tend to bind more than ωB97M-V does."}], "lowest_complexes_found": [{"what": "the reactants' complex", "enthalpy_over_the_free_reactants_at_298_K_kJ_mol": {"ωB97M-V": -238.2, "PW6B95-D3(BJ)": -248.3, "PBE0-D3(BJ)": -248.0, "r²SCAN-D4": -266.0, "range": "27.8 kJ/mol, 11% of their mean size", "signs": "agree"}, "entropy_at_298_K_J_mol_K": -106.5, "parting": ["C–H 1.10 Å, order 0.96"], "forming": ["Cl–H 3.13 Å, order 0.00"], "other_bonds_between_the_two": ["Al–Cl 2.14 Å, order 1.08"], "charge_on_the_first_reactants_atoms_e": 0.27, "spin_on_them": 0.98}]}], "rates": {"no_saddle": "The methods enter only by the reaction's free energy, so their agreement says nothing of the rate's error.", "°C": [100, 200, 300, 400], "log10_rate_constant_cm3_per_molecule_and_s": {"hard spheres": [-9.4, -9.3, -9.3, -9.2]}, "ωB97M-V_log10_chance_per_collision": [0.0, 0.0, 0.0, 0.0], "ωB97M-V_limited_at_300_°C_by": "the reactants' meeting, so this is only a ceiling, and the need to line up can make the real rate far lower"}, "doubts": ["Some of these results are doubtful; see the notes after them."], "notes_on_the_results": {"doubts": ["At 100 °C and 1 bar a complex's free energy in ωB97M-V is 120 kJ/mol under both the free reactants' and the products'. So once collisions have cooled it the pair can be held there, and the products may come far more slowly than this rate, which counts only free reactants."]}, "run_times": ["search over shapes, conformers and spins, with the learned potential OrbMol-v2, 3 runs (2 to 22 atoms): 10 to 98 s each on 4 vCPUs (AMD EPYC).", "ωB97X-D3(BJ) relaxations and vibrations, and single points in four functionals, in PySCF, 2 runs (21 to 22 atoms): 856 to 1,233 s each on 8 vCPUs (AMD EPYC, Intel Xeon).", "ωB97X-D3(BJ) relaxations and vibrations, and single points in four functionals, in PySCF, 2 runs (1 to 2 atoms): 4 to 8 s each on 4 vCPUs (AMD EPYC).", "search for a reaction's path, with the learned potential OrbMol-v2 (23 atoms): 1,024 s on 16 vCPUs (AMD EPYC).", "ωB97X-D3(BJ) single points along a path, in PySCF (23 atoms): 866 s on 8 vCPUs (AMD EPYC).", "ωB97X-D3(BJ) relaxation of a complex, its vibrations, and single points in four functionals, in PySCF (23 atoms): 2,218 s on 8 vCPUs (AMD EPYC).", "CCSD(T) in a triple-zeta basis, and MP2 in that and a quadruple-zeta one, in PySCF, 2 runs (21 to 22 atoms): 1,993 to 12,294 s each on 32 vCPUs (AMD EPYC).", "CCSD(T) in a triple-zeta basis, and MP2 in that and a quadruple-zeta one, in PySCF, 2 runs (1 to 2 atoms): 4 s each on 4 vCPUs (AMD EPYC)."]}